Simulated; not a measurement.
{"subject": "Diffusion of Mo along the Σ13 (31-40)[0001] symmetric tilt boundary of Ru (hcp)", "series": ["Solutes and the host's own atoms diffusing along the Σ13 (31-40)[0001] symmetric tilt boundary of Ru (hcp), in which the moving element changes", "Diffusion of Mo along grain boundaries of Ru (hcp), in which the boundary changes", "Diffusion of Mo along the Σ13 (31-40)[0001] symmetric tilt boundary of metals, in which the host changes"], "method": "Plane-wave PAW r²SCAN, at a cutoff of 450 eV, with no spin–orbit coupling, zero-point energy, tunnelling or entropy. The periodic cell has 144 sites and one defect, 8.5 Å from its images. Its size is fixed, as are the atoms at its second boundary, 12.0 Å away. The perfect crystal's cell has 96 sites, and meshes that are about as dense. A learned potential proposed the defect's forms and the hops between them, some of several atoms at once, within about 4.5 Å of the boundary. An optimiser of ours then relaxed on r²SCAN's forces the forms that might be lowest, and the forms and saddles of the lowest routes, aiming at 0.03 eV/Å, on 5 k-points and with a Gaussian smearing of 0.25 eV. Those runs had no spin. For some lesser hop it found only a path that stays under the route's top, and no saddle. Hops in which atoms pass from site to site in a ring round the cell were left out. Each relaxed hop was traced from end to end, in steps that move no atom by more than about 1 Å, so a short one may have no points but its ends and its top. No frequencies were calculated. Each energy is a single point on 30 k-points, with a search for lower electronic states, extrapolated from a smearing of 0.15 eV. There the program solves a few k-points and interpolates to the rest, and the search's trials take a coarser mesh. The other methods are such single points on r²SCAN's deciding structures, on 30 k-points, scaled to their own volume of Ru: PBEsol (360 eV, lengths × 0.9954) and RPBE (360 eV, lengths × 1.0116). Lengths, charges and moments are r²SCAN's. A route is a chain of hops that carries Mo on without end, at least partly along the named direction, and its migration barrier is its highest point over that defect's lowest form. A guest and its vacancy or extra atom travel together, within about half the cell's width, so routes on which they part are left out. Each activation energy counts from the lowest state in its own cell, so where the boundary binds the mover it can have a higher one than the crystal and still carry more. An activation energy adds the cost of forming that defect from the lowest state of Mo in the same cell, with the host's atoms taken from or given to the perfect crystal.", "known_errors": "In random cases without a gap, a second search, twice as hard and on another potential, changed the easiest direction's value by 0.03 eV on average (2% of the mean value), and by over 0.1 eV in 4 of 32, and the other direction's by 0.02 eV on average (1% of the mean value), and by over 0.1 eV in 3 of 32. In tests, mostly of metals' grain boundaries, a new search in a cell of about twice the area changed the easiest direction's value by 0.15 eV on average (8% of the mean value), and by over 0.1 eV in 7 of 12, and the other direction's by 0.13 eV on average (6% of the mean value), and by over 0.1 eV in 3 of 11. One ordered boundary or interface at 0 K isn't a real one, which is more disordered and has many routes.", "lab_check": "This sort missed its lab check, of activation energies in metals. Differences between guests in one metal were off by 0.41 eV, or 148% of their measured size. Differences between metals' self-diffusion were off by 0.50 eV, or 54% of their measured size. Most guests' measurements are of the triple product, which includes segregation, and were compared with the route's top over the guest in the perfect crystal. The median of three of our higher-energy boundaries stood for a polycrystal. Each was taken in its easiest direction, though a real polycrystal needs the harder ones too.", "clean_boundary": {"method": "r²SCAN", "crystal": "hcp", "sigma": 13, "disorientation_deg": 27.8, "work_of_separation_J_m2": 5.06, "roomiest_hole_radius_A": 1.99, "roomiest_hole_radius_in_the_bulk_A": 1.89, "repeat_in_coincidence_cells": 1, "found_by": "A search of 13,219 trials on interatomic potentials, ranked by the learned PET-MAD, varied the grains' slide, the boundary's number of atoms and its repeat, at the crystal's composition. r²SCAN relaxed the lowest candidates, and this is the lowest of those that ended soundly, or the simplest that ties with it."}, "doubts": ["Some of these results are doubtful; see the notes after them."], "in_the_perfect_crystal": [{"defect": "Mo on a site", "searched": {"PET-MAD": {"starts": 5, "forms": 1}, "r²SCAN": {"forms": 1}}, "forms": [{"form": "A", "Mo": {"neighbours_A": {"Ru": [2.65, 2.65, 2.65, 2.65, 2.65, 2.65, 2.72, 2.72, 2.72, 2.72, 2.72, 2.72]}, "next_atom_beyond_those_A": 3.78, "Voronoi_volume_A3": 13.7, "from_the_nearest_Ru_site_A": 0.0, "Bader_charge_e": 0.85}, "over_the_lowest_form_eV": {"r²SCAN": 0.0}}], "lowest_form_over_the_lowest_state_of_Mo_here_eV": {"r²SCAN": 0.0, "PBEsol": 0.0, "RPBE": 0.0}}, {"defect": "Mo in place of Ru, with one Ru vacancy", "searched": {"PET-MAD": {"starts": 40, "forms": 15, "paths": 56}, "r²SCAN": {"forms": 11, "paths": 4, "further_tops_looked_at": 10}}, "forms": [{"form": "A", "Mo": {"neighbours_A": {"Ru": [2.64, 2.65, 2.65, 2.66, 2.67, 2.68, 2.69, 2.71, 2.71, 2.72, 2.73, 2.73]}, "next_atom_beyond_those_A": 3.76, "Voronoi_volume_A3": 13.7, "from_the_nearest_Ru_site_A": 0.03, "Bader_charge_e": 0.86}, "emptiest_Ru_site_before_it_was_emptied": {"neighbours_A": {"Ru": [2.64, 2.64, 2.64, 2.64, 2.64, 2.64, 2.7, 2.7, 2.7, 2.7, 2.7, 2.7]}, "next_atom_beyond_those_A": 3.78, "Voronoi_volume_A3": 13.5}, "nearest_atom_to_that_site_now_A": 2.59, "Mo_to_that_A": 5.02, "over_the_lowest_form_eV": {"r²SCAN": 0.0}}, {"form": "B", "Mo": {"neighbours_A": {"Ru": [2.65, 2.65, 2.65, 2.65, 2.65, 2.65, 2.72, 2.72, 2.72, 2.72, 2.74, 2.74]}, "next_atom_beyond_those_A": 3.77, "Voronoi_volume_A3": 13.7, "from_the_nearest_Ru_site_A": 0.0, "Bader_charge_e": 0.87}, "emptiest_Ru_site_before_it_was_emptied": {"neighbours_A": {"Ru": [2.64, 2.64, 2.64, 2.64, 2.64, 2.64, 2.7, 2.7, 2.7, 2.7, 2.7, 2.7]}, "next_atom_beyond_those_A": 3.78, "Voronoi_volume_A3": 13.5}, "nearest_atom_to_that_site_now_A": 2.61, "Mo_to_that_A": 5.41, "over_the_lowest_form_eV": {"r²SCAN": 0.0}}, {"form": "C", "Mo": {"neighbours_A": {"Ru": [2.62, 2.62, 2.63, 2.63, 2.68, 2.69, 2.69, 2.72, 2.72, 2.78, 2.78]}, "next_atom_beyond_those_A": 3.71, "Voronoi_volume_A3": 14.9, "from_the_nearest_Ru_site_A": 0.09, "Bader_charge_e": 0.83}, "emptiest_Ru_site_before_it_was_emptied": {"neighbours_A": {"Ru": [2.64, 2.64, 2.64, 2.64, 2.64, 2.64, 2.7, 2.7, 2.7, 2.7, 2.7, 2.7]}, "next_atom_beyond_those_A": 3.78, "Voronoi_volume_A3": 13.5}, "nearest_atom_to_that_site_now_A": 2.55, "Mo_to_that_A": 2.55, "over_the_lowest_form_eV": {"r²SCAN": 0.02}}, {"form": "D", "Mo": {"neighbours_A": {"Ru": [2.65, 2.65, 2.65, 2.65, 2.65, 2.65, 2.71, 2.72, 2.72, 2.72, 2.72, 2.76]}, "next_atom_beyond_those_A": 3.77, "Voronoi_volume_A3": 13.7, "from_the_nearest_Ru_site_A": 0.01, "Bader_charge_e": 0.85}, "emptiest_Ru_site_before_it_was_emptied": {"neighbours_A": {"Ru": [2.64, 2.64, 2.64, 2.64, 2.64, 2.64, 2.7, 2.7, 2.7, 2.7, 2.7, 2.7]}, "next_atom_beyond_those_A": 3.78, "Voronoi_volume_A3": 13.5}, "nearest_atom_to_that_site_now_A": 2.6, "Mo_to_that_A": 4.65, "over_the_lowest_form_eV": {"r²SCAN": 0.07}}, {"form": "E", "Mo": {"neighbours_A": {"Ru": [2.65, 2.65, 2.65, 2.65, 2.65, 2.65, 2.72, 2.72, 2.72, 2.72, 2.73, 2.73]}, "next_atom_beyond_those_A": 3.78, "Voronoi_volume_A3": 13.7, "from_the_nearest_Ru_site_A": 0.0, "Bader_charge_e": 0.85}, "emptiest_Ru_site_before_it_was_emptied": {"neighbours_A": {"Ru": [2.64, 2.64, 2.64, 2.64, 2.64, 2.64, 2.7, 2.7, 2.7, 2.7, 2.7, 2.7]}, "next_atom_beyond_those_A": 3.78, "Voronoi_volume_A3": 13.5}, "nearest_atom_to_that_site_now_A": 2.61, "Mo_to_that_A": 6.02, "over_the_lowest_form_eV": {"r²SCAN": 0.08}}], "lowest_form_over_the_lowest_state_of_Mo_here_eV": {"r²SCAN": 2.81, "PBEsol": 3.04, "RPBE": 2.65}, "main_hops": [{"hop": 1, "between_forms": ["C", "C"], "atoms_that_move_A": [["Mo", 2.46]], "Mo_at_the_top": {"neighbours_A": {"Ru": [2.44, 2.45, 2.45, 2.45]}, "next_atom_beyond_those_A": 2.99, "Voronoi_volume_A3": 17.3, "Bader_charge_e": 0.84}, "top_over_its_two_ends_eV": {"r²SCAN": [1.59, 1.59]}, "top_over_the_lowest_form_eV": {"r²SCAN": 1.61}}, {"hop": 2, "between_forms": ["C", "D"], "atoms_that_move_A": [["Ru", 2.67]], "Ru_at_the_top": {"neighbours_A": {"Ru": [2.39, 2.44, 2.44, 2.54, 2.8, 2.81, 2.84, 2.84]}, "next_atom_beyond_those_A": 3.45, "Voronoi_volume_A3": 16.7, "Bader_charge_e": 0.08}, "top_over_its_two_ends_eV": {"r²SCAN": [2.31, 2.27]}, "top_over_the_lowest_form_eV": {"r²SCAN": 2.34}}, {"hop": 3, "between_forms": ["E", "B"], "atoms_that_move_A": [["Ru", 2.58]], "Ru_at_the_top": {"neighbours_A": {"Ru": [2.45, 2.45, 2.45, 2.45]}, "next_atom_beyond_those_A": 2.94, "Voronoi_volume_A3": 17.2, "Bader_charge_e": 0.08}, "top_over_its_two_ends_eV": {"r²SCAN": [2.3, 2.37]}, "top_over_the_lowest_form_eV": {"r²SCAN": 2.37}}, {"hop": 4, "between_forms": ["E", "D"], "atoms_that_move_A": [["Ru", 2.68]], "Ru_at_the_top": {"neighbours_A": {"Ru": [2.39, 2.44, 2.44, 2.55, 2.79, 2.81, 2.81, 2.82]}, "next_atom_beyond_those_A": 3.47, "Voronoi_volume_A3": 16.7, "Bader_charge_e": 0.09}, "top_over_its_two_ends_eV": {"r²SCAN": [2.37, 2.38]}, "top_over_the_lowest_form_eV": {"r²SCAN": 2.45}}], "lowest_route_in_any_direction": {"hops_in_a_repeat": 14, "repeat_A": 4.26, "highest_hop": 4, "migration_barrier_eV": {"r²SCAN": 2.45, "PBEsol": 2.52, "RPBE": 2.25}}}, {"defect": "Mo as an interstitial, or on a site beside an interstitial Ru atom", "not_calculated": "The learned potential put this defect's forms, and any routes that it found, over 1 eV above another's."}], "at_the_boundary": [{"defect": "Mo on a site", "searched": {"PET-MAD": {"starts": 29, "forms": 13}, "r²SCAN": {"forms": 5}}, "forms": [{"form": "A", "Mo": {"height_A": 0.87, "neighbours_A": {"Ru": [2.66, 2.74, 2.74, 2.75, 2.77, 2.77, 2.85, 2.87, 2.87, 2.98, 3.0, 3.06, 3.07, 3.36]}, "next_atom_beyond_those_A": 3.59, "Voronoi_volume_A3": 16.1, "from_the_nearest_Ru_site_A": 0.11, "Bader_charge_e": 0.81}, "over_the_lowest_form_eV": {"r²SCAN": 0.0}}], "lowest_form_over_the_lowest_state_of_Mo_here_eV": {"r²SCAN": 0.0, "PBEsol": 0.0, "RPBE": 0.0}}, {"defect": "Mo in place of Ru, with one Ru vacancy", "searched": {"PET-MAD": {"starts": 292, "forms": 264, "paths": 545}, "r²SCAN": {"forms": 36, "paths": 27, "further_tops_looked_at": 20}}, "forms": [{"form": "A", "Mo": {"height_A": 0.84, "neighbours_A": {"Ru": [2.66, 2.72, 2.74, 2.76, 2.78, 2.79, 2.83, 2.84, 2.88, 2.99, 3.01, 3.02, 3.03, 3.32]}, "next_atom_beyond_those_A": 3.52, "Voronoi_volume_A3": 16.0, "from_the_nearest_Ru_site_A": 0.15, "Bader_charge_e": 0.79}, "emptiest_Ru_site_before_it_was_emptied": {"height_A": 0.56, "neighbours_A": {"Ru": [2.4, 2.46, 2.55, 2.61, 2.61, 2.64, 2.64, 2.64, 2.83, 3.13, 3.13]}, "next_atom_beyond_those_A": 3.53, "Voronoi_volume_A3": 13.9}, "nearest_atom_to_that_site_now_A": 2.18, "Mo_to_that_A": 3.87, "over_the_lowest_form_eV": {"r²SCAN": 0.0}}, {"form": "B", "Mo": {"height_A": 0.85, "neighbours_A": {"Ru": [2.68, 2.69, 2.71, 2.72, 2.73, 2.76, 2.76, 2.8, 2.85, 2.97, 2.98, 3.05, 3.28]}, "next_atom_beyond_those_A": 3.55, "Voronoi_volume_A3": 15.7, "from_the_nearest_Ru_site_A": 0.14, "Bader_charge_e": 0.8}, "emptiest_Ru_site_before_it_was_emptied": {"height_A": 0.56, "neighbours_A": {"Ru": [2.4, 2.46, 2.55, 2.61, 2.61, 2.64, 2.64, 2.64, 2.83, 3.13, 3.13]}, "next_atom_beyond_those_A": 3.53, "Voronoi_volume_A3": 13.9}, "nearest_atom_to_that_site_now_A": 2.16, "Mo_to_that_A": 3.1, "over_the_lowest_form_eV": {"r²SCAN": 0.02}}, {"form": "C", "Mo": {"height_A": 1.55, "neighbours_A": {"Ru": [2.63, 2.65, 2.65, 2.69, 2.69, 2.7, 2.7, 2.73, 2.75, 2.77, 3.09]}, "next_atom_beyond_those_A": 3.75, "Voronoi_volume_A3": 15.7, "from_the_nearest_Ru_site_A": 0.27, "Bader_charge_e": 0.83}, "emptiest_Ru_site_before_it_was_emptied": {"height_A": 0.56, "neighbours_A": {"Ru": [2.4, 2.46, 2.55, 2.61, 2.61, 2.64, 2.64, 2.64, 2.83, 3.13, 3.13]}, "next_atom_beyond_those_A": 3.53, "Voronoi_volume_A3": 13.9}, "nearest_atom_to_that_site_now_A": 2.13, "Mo_to_that_A": 2.13, "over_the_lowest_form_eV": {"r²SCAN": 0.05}}, {"form": "D", "Mo": {"height_A": 2.04, "neighbours_A": {"Ru": [2.61, 2.61, 2.65, 2.69, 2.69, 2.73, 2.73, 2.76, 2.89, 2.92, 2.93]}, "next_atom_beyond_those_A": 3.56, "Voronoi_volume_A3": 15.6, "from_the_nearest_Ru_site_A": 0.18, "Bader_charge_e": 0.83}, "emptiest_Ru_site_before_it_was_emptied": {"height_A": 0.56, "neighbours_A": {"Ru": [2.4, 2.46, 2.55, 2.61, 2.61, 2.64, 2.64, 2.64, 2.83, 3.13, 3.13]}, "next_atom_beyond_those_A": 3.53, "Voronoi_volume_A3": 13.9}, "nearest_atom_to_that_site_now_A": 2.17, "Mo_to_that_A": 2.53, "over_the_lowest_form_eV": {"r²SCAN": 0.07}}, {"form": "E", "Mo": {"height_A": 1.81, "neighbours_A": {"Ru": [2.38, 2.59, 2.59, 2.59, 2.6, 2.6, 2.76, 2.76, 2.77, 2.78, 2.82]}, "next_atom_beyond_those_A": 3.44, "Voronoi_volume_A3": 13.6, "from_the_nearest_Ru_site_A": 0.01, "Bader_charge_e": 0.85}, "emptiest_Ru_site_before_it_was_emptied": {"height_A": 0.56, "neighbours_A": {"Ru": [2.4, 2.46, 2.55, 2.61, 2.61, 2.64, 2.64, 2.64, 2.83, 3.13, 3.13]}, "next_atom_beyond_those_A": 3.53, "Voronoi_volume_A3": 13.9}, "nearest_atom_to_that_site_now_A": 2.16, "Mo_to_that_A": 4.83, "over_the_lowest_form_eV": {"r²SCAN": 0.18}}, {"form": "F", "Mo": {"height_A": 1.84, "neighbours_A": {"Ru": [2.5, 2.59, 2.62, 2.65, 2.67, 2.68, 2.68, 2.75, 2.76, 2.84]}, "next_atom_beyond_those_A": 3.61, "Voronoi_volume_A3": 15.3, "from_the_nearest_Ru_site_A": 0.14, "Bader_charge_e": 0.83}, "emptiest_Ru_site_before_it_was_emptied": {"height_A": 0.56, "neighbours_A": {"Ru": [2.4, 2.46, 2.55, 2.61, 2.61, 2.64, 2.64, 2.64, 2.83, 3.13, 3.13]}, "next_atom_beyond_those_A": 3.53, "Voronoi_volume_A3": 13.9}, "nearest_atom_to_that_site_now_A": 2.17, "Mo_to_that_A": 2.49, "over_the_lowest_form_eV": {"r²SCAN": 0.27}}, {"form": "G", "Mo": {"height_A": 0.58, "neighbours_A": {"Ru": [2.4, 2.48, 2.52, 2.59, 2.6, 2.63, 2.64, 2.66, 2.79]}, "next_atom_beyond_those_A": 3.13, "Voronoi_volume_A3": 13.8, "from_the_nearest_Ru_site_A": 0.02, "Bader_charge_e": 0.81}, "emptiest_Ru_site_before_it_was_emptied": {"height_A": 0.56, "neighbours_A": {"Ru": [2.4, 2.46, 2.55, 2.61, 2.61, 2.64, 2.64, 2.64, 2.83, 3.13, 3.13]}, "next_atom_beyond_those_A": 3.53, "Voronoi_volume_A3": 13.9}, "nearest_atom_to_that_site_now_A": 2.17, "Mo_to_that_A": 4.25, "over_the_lowest_form_eV": {"r²SCAN": 0.38}}, {"form": "H", "Mo": {"height_A": 0.59, "neighbours_A": {"Ru": [2.41, 2.48, 2.53, 2.6, 2.6, 2.65, 2.65, 2.69, 2.79]}, "next_atom_beyond_those_A": 3.16, "Voronoi_volume_A3": 14.0, "from_the_nearest_Ru_site_A": 0.02, "Bader_charge_e": 0.82}, "emptiest_Ru_site_before_it_was_emptied": {"height_A": 1.82, "neighbours_A": {"Ru": [2.4, 2.58, 2.59, 2.59, 2.61, 2.62, 2.69, 2.69, 2.72, 2.72, 2.82]}, "next_atom_beyond_those_A": 3.49, "Voronoi_volume_A3": 13.3}, "nearest_atom_to_that_site_now_A": 2.15, "Mo_to_that_A": 4.8, "over_the_lowest_form_eV": {"r²SCAN": 0.53}}, {"form": "I", "Mo": {"height_A": 0.57, "neighbours_A": {"Ru": [2.4, 2.48, 2.53, 2.64, 2.64, 2.67, 2.67, 2.71, 2.83, 3.09, 3.09]}, "next_atom_beyond_those_A": 3.45, "Voronoi_volume_A3": 14.2, "from_the_nearest_Ru_site_A": 0.09, "Bader_charge_e": 0.83}, "emptiest_Ru_site_before_it_was_emptied": {"height_A": 1.82, "neighbours_A": {"Ru": [2.4, 2.58, 2.59, 2.59, 2.61, 2.62, 2.69, 2.69, 2.72, 2.72, 2.82]}, "next_atom_beyond_those_A": 3.49, "Voronoi_volume_A3": 13.3}, "nearest_atom_to_that_site_now_A": 2.16, "Mo_to_that_A": 5.16, "over_the_lowest_form_eV": {"r²SCAN": 0.54}}], "lowest_form_over_the_lowest_state_of_Mo_here_eV": {"r²SCAN": 1.43, "PBEsol": 1.51, "RPBE": 1.34}, "main_hops": [{"hop": 1, "between_forms": ["D", "H"], "atoms_that_move_A": [["Mo", 2.51], ["Ru", 2.46]], "Mo_at_the_top": {"height_A": 0.95, "neighbours_A": {"Ru": [2.46, 2.47, 2.5, 2.55, 2.59, 2.68, 2.69, 2.78]}, "next_atom_beyond_those_A": 3.17, "Voronoi_volume_A3": 14.9, "Bader_charge_e": 0.8}, "top_over_its_two_ends_eV": {"r²SCAN": [1.1, 0.64]}, "top_over_the_lowest_form_eV": {"r²SCAN": 1.17}}, {"hop": 2, "between_forms": ["F", "G"], "atoms_that_move_A": [["Ru", 2.61], ["Mo", 2.48]], "Mo_at_the_top": {"height_A": 0.77, "neighbours_A": {"Ru": [2.44, 2.45, 2.51, 2.55, 2.55, 2.56, 2.83, 2.84, 2.99, 3.07, 3.17]}, "next_atom_beyond_those_A": 3.52, "Voronoi_volume_A3": 14.3, "Bader_charge_e": 0.8}, "top_over_its_two_ends_eV": {"r²SCAN": [1.05, 0.94]}, "top_over_the_lowest_form_eV": {"r²SCAN": 1.32}}, {"hop": 3, "between_forms": ["one that isn't listed", "one that isn't listed"], "atoms_that_move_A": [["Ru", 2.38]], "Ru_at_the_top": {"height_A": 1.88, "neighbours_A": {"Ru": [2.5, 2.51, 2.59, 2.66, 2.84, 2.86, 2.99, 3.0, 3.04]}, "next_atom_beyond_those_A": 3.23, "Voronoi_volume_A3": 17.8, "Bader_charge_e": -0.0}, "top_over_the_lowest_form_eV": {"r²SCAN": 1.49}}, {"hop": 4, "between_forms": ["one that isn't listed", "one that isn't listed"], "atoms_that_move_A": [["Ru", 1.93]], "Ru_at_the_top": {"height_A": 0.54, "neighbours_A": {"Ru": [2.51, 2.56, 2.57, 2.67, 2.7, 2.7, 2.72]}, "next_atom_beyond_those_A": 3.26, "Voronoi_volume_A3": 16.8, "Bader_charge_e": 0.05, "moment_muB": 0.76}, "top_over_the_lowest_form_eV": {"r²SCAN": 1.53}}, {"hop": 5, "between_forms": ["one that isn't listed", "one that isn't listed"], "atoms_that_move_A": [["Ru", 2.4]], "Ru_at_the_top": {"height_A": 2.33, "neighbours_A": {"Ru": [2.46, 2.47, 2.58, 2.63, 2.67, 2.68, 2.72, 2.89]}, "next_atom_beyond_those_A": 3.2, "Voronoi_volume_A3": 16.2, "Bader_charge_e": 0.02}, "top_over_the_lowest_form_eV": {"r²SCAN": 1.57}}, {"hop": 6, "between_forms": ["I", "H"], "atoms_that_move_A": [["Ru", 2.53], ["Ru", 2.52]], "Ru_at_the_top": {"height_A": 2.32, "neighbours_A": {"Ru": [2.46, 2.46, 2.55, 2.61, 2.62, 2.66, 2.74, 2.85]}, "next_atom_beyond_those_A": 3.22, "Voronoi_volume_A3": 15.9, "Bader_charge_e": 0.03}, "top_over_its_two_ends_eV": {"r²SCAN": [1.06, 1.06]}, "top_over_the_lowest_form_eV": {"r²SCAN": 1.59}}, {"hop": 7, "between_forms": ["one that isn't listed", "one that isn't listed"], "atoms_that_move_A": [["Ru", 2.76]], "Ru_at_the_top": {"height_A": 0.46, "neighbours_A": {"Ru": [2.39, 2.47, 2.47, 2.47, 2.66, 2.66, 2.8, 2.98, 2.98]}, "next_atom_beyond_those_A": 3.2, "Voronoi_volume_A3": 16.0, "Bader_charge_e": 0.0}, "top_over_the_lowest_form_eV": {"r²SCAN": 1.61}}, {"hop": 8, "between_forms": ["G", "one that isn't listed"], "atoms_that_move_A": [["Ru", 2.79], ["Ru", 2.22]], "Ru_at_the_top": {"height_A": 0.41, "neighbours_A": {"Ru": [2.4, 2.44, 2.44, 2.46, 2.68, 2.68, 2.75, 2.86]}, "next_atom_beyond_those_A": 3.17, "Voronoi_volume_A3": 14.6, "Bader_charge_e": -0.03}, "top_over_the_lowest_form_eV": {"r²SCAN": 1.63}}, {"hop": 9, "between_forms": ["E", "C"], "atoms_that_move_A": [["Ru", 2.76], ["Ru", 2.32]], "Ru_at_the_top": {"height_A": 0.39, "neighbours_A": {"Ru": [2.4, 2.44, 2.44, 2.46, 2.69, 2.69, 2.69, 2.87]}, "next_atom_beyond_those_A": 3.19, "Voronoi_volume_A3": 14.6, "Bader_charge_e": -0.03}, "top_over_its_two_ends_eV": {"r²SCAN": [1.48, 1.61]}, "top_over_the_lowest_form_eV": {"r²SCAN": 1.66}}], "lowest_route_along_[0001]": {"hops_in_a_repeat": 16, "repeat_A": {"[0001]": 4.26, "[5-720]": 0.0}, "highest_hop": 6, "migration_barrier_eV": {"r²SCAN": 1.59, "PBEsol": 1.76, "RPBE": 1.5}}, "lowest_route_along_[5-720]": {"hops_in_a_repeat": 36, "repeat_A": {"[0001]": 0.0, "[5-720]": 9.75}, "highest_hop": 9, "migration_barrier_eV": {"r²SCAN": 1.66, "PBEsol": 1.78, "RPBE": 1.55}}}, {"defect": "Mo as an interstitial, or on a site beside an interstitial Ru atom", "searched": {"PET-MAD": {"starts": 176, "forms": 46, "paths": 442}, "r²SCAN": {"forms": 18, "paths": 16, "further_tops_looked_at": 13}}, "forms": [{"form": "A", "Mo": {"height_A": 2.16, "neighbours_A": {"Ru": [2.54, 2.66, 2.67, 2.67, 2.67, 2.72, 2.77, 2.93, 3.03, 3.13, 3.13, 3.29, 3.36, 3.36]}, "next_atom_beyond_those_A": 3.7, "Voronoi_volume_A3": 16.2, "from_the_nearest_Ru_site_A": 0.12, "Bader_charge_e": 0.85}, "Ru_atom_farthest_off_a_site": {"height_A": 1.67, "neighbours_A": {"Ru": [2.33, 2.41, 2.45, 2.47, 2.55, 2.61]}, "next_atom_beyond_those_A": 2.97, "Voronoi_volume_A3": 14.3, "from_the_nearest_Ru_site_A": 1.28}, "Mo_to_that_A": 3.13, "host_atoms_well_off_their_sites": 4, "over_the_lowest_form_eV": {"r²SCAN": 0.0}}, {"form": "B", "Mo": {"height_A": 1.71, "neighbours_A": {"Ru": [2.37, 2.44, 2.45, 2.47, 2.53, 2.69]}, "next_atom_beyond_those_A": 3.0, "Voronoi_volume_A3": 14.6, "from_the_nearest_Ru_site_A": 1.31, "Bader_charge_e": 0.84}, "host_atoms_well_off_their_sites": 3, "over_the_lowest_form_eV": {"r²SCAN": 0.27}}, {"form": "C", "Mo": {"height_A": 1.96, "neighbours_A": {"Ru": [2.5, 2.5, 2.56, 2.56, 2.57, 2.67, 2.71, 2.72, 2.74, 2.8]}, "next_atom_beyond_those_A": 3.52, "Voronoi_volume_A3": 14.3, "from_the_nearest_Ru_site_A": 0.23, "Bader_charge_e": 0.82}, "Ru_atom_farthest_off_a_site": {"height_A": 1.66, "neighbours_A": {"Ru": [2.33, 2.43, 2.46, 2.46, 2.54, 2.6]}, "next_atom_beyond_those_A": 2.96, "Voronoi_volume_A3": 14.4, "from_the_nearest_Ru_site_A": 1.28}, "Mo_to_that_A": 4.15, "host_atoms_well_off_their_sites": 4, "over_the_lowest_form_eV": {"r²SCAN": 0.33}}, {"form": "D", "Mo": {"height_A": 2.04, "neighbours_A": {"Ru": [2.54, 2.54, 2.59, 2.59, 2.66, 2.66, 2.7, 2.72, 2.72, 2.72, 2.77, 2.94]}, "next_atom_beyond_those_A": 3.62, "Voronoi_volume_A3": 13.5, "from_the_nearest_Ru_site_A": 0.21, "Bader_charge_e": 0.83}, "Ru_atom_farthest_off_a_site": {"height_A": 0.41, "neighbours_A": {"Ru": [2.14, 2.43, 2.54, 2.57, 2.57, 2.58, 2.58, 2.7], "Mo": [2.54]}, "next_atom_beyond_those_A": 3.27, "Voronoi_volume_A3": 12.5, "from_the_nearest_Ru_site_A": 1.48}, "Mo_to_that_A": 2.54, "host_atoms_well_off_their_sites": 1, "over_the_lowest_form_eV": {"r²SCAN": 0.65}}, {"form": "E", "Mo": {"height_A": 1.62, "neighbours_A": {"Ru": [2.17, 2.45, 2.52, 2.52, 2.56, 2.62, 2.72, 2.72]}, "next_atom_beyond_those_A": 3.07, "Voronoi_volume_A3": 13.6, "from_the_nearest_Ru_site_A": 0.66, "Bader_charge_e": 0.81}, "Ru_atom_farthest_off_a_site": {"height_A": 0.43, "neighbours_A": {"Mo": [2.17], "Ru": [2.43, 2.5, 2.53, 2.57, 2.57, 2.59, 2.59, 2.7]}, "next_atom_beyond_those_A": 3.25, "Voronoi_volume_A3": 12.5, "from_the_nearest_Ru_site_A": 1.51}, "Mo_to_that_A": 2.17, "host_atoms_well_off_their_sites": 1, "over_the_lowest_form_eV": {"r²SCAN": 0.7}}, {"form": "F", "Mo": {"height_A": 1.97, "neighbours_A": {"Ru": [2.57, 2.58, 2.63, 2.66, 2.66, 2.68, 2.68, 2.69, 2.7, 2.72, 2.8]}, "next_atom_beyond_those_A": 3.7, "Voronoi_volume_A3": 14.2, "from_the_nearest_Ru_site_A": 0.04, "Bader_charge_e": 0.84}, "Ru_atom_farthest_off_a_site": {"height_A": 0.42, "neighbours_A": {"Ru": [2.13, 2.43, 2.51, 2.56, 2.56, 2.57, 2.57, 2.57, 2.66]}, "next_atom_beyond_those_A": 3.29, "Voronoi_volume_A3": 12.4, "from_the_nearest_Ru_site_A": 1.48}, "Mo_to_that_A": 4.89, "host_atoms_well_off_their_sites": 1, "over_the_lowest_form_eV": {"r²SCAN": 0.7}}], "lowest_form_over_the_lowest_state_of_Mo_here_eV": {"r²SCAN": 1.97, "PBEsol": 2.26, "RPBE": 1.88}, "main_hops": [{"hop": 1, "between_forms": ["one that isn't listed", "one that isn't listed"], "atoms_that_move_A": [["Ru", 1.59], ["Ru", 0.87]], "Ru_at_the_top": {"height_A": 0.62, "neighbours_A": {"Ru": [2.35, 2.4, 2.4, 2.5, 2.61, 2.83, 2.84, 2.94]}, "next_atom_beyond_those_A": 3.13, "Voronoi_volume_A3": 15.3, "Bader_charge_e": 0.03}, "top_over_the_lowest_form_eV": {"r²SCAN": 0.97}}, {"hop": 2, "between_forms": ["B", "E"], "atoms_that_move_A": [["Ru", 1.5], ["Ru", 1.3], ["Mo", 1.02]], "Mo_at_the_top": {"height_A": 1.7, "neighbours_A": {"Ru": [2.25, 2.34, 2.44, 2.49, 2.57, 2.59, 2.84]}, "next_atom_beyond_those_A": 3.04, "Voronoi_volume_A3": 13.6, "Bader_charge_e": 0.83}, "top_over_its_two_ends_eV": {"r²SCAN": [0.75, 0.32]}, "top_over_the_lowest_form_eV": {"r²SCAN": 1.02}}, {"hop": 3, "between_forms": ["D", "B"], "atoms_that_move_A": [["Ru", 2.29], ["Mo", 2.14], ["Ru", 1.47], ["Ru", 1.21], ["Ru", 1.13]], "Mo_at_the_top": {"height_A": 1.71, "neighbours_A": {"Ru": [2.35, 2.42, 2.53, 2.56, 2.59, 2.7, 2.72, 2.86]}, "next_atom_beyond_those_A": 3.33, "Voronoi_volume_A3": 15.1, "Bader_charge_e": 0.85}, "top_over_its_two_ends_eV": {"r²SCAN": [0.47, 0.85]}, "top_over_the_lowest_form_eV": {"r²SCAN": 1.12}}, {"hop": 4, "between_forms": ["F", "C"], "atoms_that_move_A": [["Ru", 2.33], ["Ru", 2.17], ["Ru", 1.46], ["Ru", 1.21], ["Ru", 1.2]], "Ru_at_the_top": {"height_A": 1.38, "neighbours_A": {"Ru": [2.35, 2.44, 2.46, 2.52, 2.66, 2.66, 2.74, 2.75, 2.79, 2.91]}, "next_atom_beyond_those_A": 3.17, "Voronoi_volume_A3": 13.8, "Bader_charge_e": -0.0}, "top_over_its_two_ends_eV": {"r²SCAN": [0.65, 1.02]}, "top_over_the_lowest_form_eV": {"r²SCAN": 1.35}}], "lowest_route_along_[0001]": {"hops_in_a_repeat": 6, "repeat_A": {"[0001]": 4.26, "[5-720]": 0.0}, "highest_hop": 2, "migration_barrier_eV": {"r²SCAN": 1.02, "PBEsol": 1.02, "RPBE": 0.91}}, "lowest_route_along_[5-720]": {"hops_in_a_repeat": 20, "repeat_A": {"[0001]": 0.0, "[5-720]": 9.75}, "highest_hop": 4, "migration_barrier_eV": {"r²SCAN": 1.35, "PBEsol": 1.4, "RPBE": 1.23}}}], "result": {"in the perfect crystal": {"carried_in_r²SCAN_by": "Mo in place of Ru, with one Ru vacancy", "activation_energy_eV": {"r²SCAN": 5.26, "PBEsol": 5.55, "RPBE": 4.9}}, "along [0001]": {"carried_in_r²SCAN_by": "Mo as an interstitial, or on a site beside an interstitial Ru atom", "activation_energy_eV": {"r²SCAN": 2.99, "PBEsol": 3.27, "RPBE": 2.79}}, "along [5-720]": {"carried_in_r²SCAN_by": "Mo in place of Ru, with one Ru vacancy", "activation_energy_eV": {"r²SCAN": 3.09, "PBEsol": 3.29, "RPBE": 2.88}}, "segregation_energy_eV_negative_if_bound": {"r²SCAN": -0.38, "PBEsol": -0.44, "RPBE": -0.34}, "easiest_top_over_the_lowest_state_in_the_perfect_crystal_eV": {"r²SCAN": 2.61, "PBEsol": 2.83, "RPBE": 2.46}, "easiest_direction_less_the_perfect_crystal_eV": {"r²SCAN": -2.27, "PBEsol": -2.28, "RPBE": -2.1}, "agreement": "The methods agree on the sign. In r²SCAN, PBEsol and RPBE the activation energy is lower along the boundary. They span 0.18 eV, or 8% of the largest.", "with_the_segregation_energy_counted": {"about": "That difference plus the segregation energy is the change in the activation energy of the flux of Mo, while it's dilute and in equilibrium with the perfect crystal. A strongly bound one soon fills its sites, and then gains less.", "easiest_direction_less_the_perfect_crystal_eV": {"r²SCAN": -2.65, "PBEsol": -2.72, "RPBE": -2.44}, "agreement": "The methods agree on the sign. In r²SCAN, PBEsol and RPBE that flux has a lower activation energy along the boundary. They span 0.28 eV, or 10% of the largest."}, "log10_rates": {"about": "The common logarithm of (kT/h) exp(−E/kT), per second, with that activation energy as E. The prefactor is assumed, and entropies and correlation are left out, so it may be off by a few powers of ten.", "at_100_C": {"easiest direction": {"r²SCAN": -27.5, "PBEsol": -31.3, "RPBE": -24.8, "spread": 6.5}, "perfect crystal": {"r²SCAN": -58.2, "PBEsol": -62.1, "RPBE": -53.3, "spread": 8.8}}, "at_400_C": {"easiest direction": {"r²SCAN": -9.2, "PBEsol": -11.3, "RPBE": -7.7, "spread": 3.6}, "perfect crystal": {"r²SCAN": -26.2, "PBEsol": -28.4, "RPBE": -23.5, "spread": 4.9}}}}, "structures": {"of": "Mo as an interstitial, or on a site beside an interstitial Ru atom, at the boundary, relaxed in r²SCAN", "cell_A": [[8.5247, 0.0, 0.0], [4.2623, 9.7498, 0.0], [0.0, 0.0, 23.9904]], "boundary_at_z_A": 12.0, "symbols": "Ru Ru Ru Ru Ru Ru Ru Ru Ru Ru Ru Ru Ru Ru Ru Ru Ru Ru Ru Ru Ru Ru Ru Ru Ru Ru Ru Ru Ru Ru Ru Ru Ru Ru Ru Ru Ru Ru Ru Ru Ru Ru Ru Ru Ru Ru Ru Ru Ru Ru Ru Ru Ru Ru Ru Ru Ru Ru Ru Ru Ru Ru Ru Ru Ru Ru Ru Ru Ru Ru Ru Ru Ru Ru Ru Ru Ru Ru Ru Ru Ru Ru Ru Ru Ru Ru Ru Ru Ru Ru Ru Ru Ru Ru Ru Ru Ru Ru Ru Ru Ru Ru Ru Ru Ru Ru Ru Ru Ru Ru Ru Ru Ru Ru Ru Ru Ru Ru Ru Ru Ru Ru Ru Ru Ru Ru Ru Ru Ru Ru Ru Ru Ru Ru Ru Ru Ru Ru Ru Ru Ru Ru Ru Ru Mo", "lowest_form_A": [[3.2, 2.25, 0.56], [1.07, 8.08, 0.67], [3.2, 9.56, 0.87], [1.07, 5.43, 0.98], [3.2, 6.9, 1.82], [1.07, 2.8, 1.96], [1.07, 7.67, 22.03], [3.2, 2.03, 22.17], [1.07, 0.56, 23.01], [3.2, 4.69, 23.12], [1.07, 3.2, 23.32], [3.2, 7.13, 23.43], [7.46, 2.25, 0.56], [5.33, 8.08, 0.67], [7.46, 9.56, 0.87], [5.33, 5.43, 0.98], [7.46, 6.9, 1.82], [5.33, 2.8, 1.96], [5.33, 7.67, 22.03], [7.46, 2.03, 22.17], [5.33, 0.56, 23.01], [7.46, 4.69, 23.12], [5.33, 3.2, 23.32], [7.46, 7.13, 23.43], [3.2, 4.32, 2.2], [1.07, 0.2, 2.46], [3.19, 1.65, 3.02], [1.07, 7.31, 3.23], [3.2, 8.81, 3.56], [1.07, 4.71, 3.72], [3.2, 6.18, 4.3], [1.07, 2.08, 4.52], [3.2, 3.59, 4.83], [1.07, 9.21, 5.06], [3.2, 0.96, 5.56], [1.07, 6.59, 5.8], [3.2, 8.1, 6.18], [1.07, 4.0, 6.34], [3.19, 5.48, 6.88], [1.07, 1.35, 7.08], [3.18, 2.85, 7.41], [1.07, 8.48, 7.65], [3.29, 0.26, 8.11], [1.07, 5.84, 8.4], [3.19, 7.37, 8.75], [1.07, 3.25, 8.92], [3.19, 4.72, 9.4], [-0.14, 0.0, 10.33], [2.27, 0.01, 10.33], [1.07, 7.7, 10.28], [3.04, 8.69, 12.09], [1.07, 4.72, 11.16], [3.16, 6.3, 11.36], [1.06, 2.13, 11.24], [1.07, 7.14, 12.64], [3.2, 1.61, 12.64], [1.07, 0.1, 13.05], [3.24, 4.25, 13.08], [1.07, 2.79, 13.68], [3.2, 6.84, 14.01], [1.07, 5.3, 14.34], [3.2, 9.51, 14.57], [1.07, 8.03, 15.06], [3.18, 2.39, 15.23], [1.07, 0.89, 15.6], [3.2, 4.97, 15.83], [1.07, 3.5, 16.33], [3.2, 7.64, 16.56], [1.07, 6.11, 16.9], [3.19, 0.52, 17.15], [1.07, 8.78, 17.64], [3.2, 3.14, 17.83], [1.07, 1.64, 18.22], [3.2, 5.76, 18.41], [1.07, 4.28, 18.92], [3.2, 8.4, 19.15], [1.07, 6.89, 19.49], [3.2, 1.25, 19.7], [1.07, 9.54, 20.26], [3.2, 3.9, 20.43], [1.07, 2.39, 20.77], [3.2, 6.49, 20.97], [1.07, 5.06, 21.52], [3.2, 9.18, 21.79], [7.46, 4.32, 2.2], [5.33, 0.2, 2.46], [7.46, 1.65, 3.02], [5.33, 7.31, 3.22], [7.46, 8.81, 3.56], [5.33, 4.71, 3.71], [7.46, 6.18, 4.3], [5.33, 2.08, 4.49], [7.46, 3.59, 4.83], [5.33, 9.22, 5.06], [7.46, 0.96, 5.56], [5.33, 6.62, 5.81], [7.46, 8.1, 6.18], [5.33, 3.98, 6.32], [7.47, 5.48, 6.88], [5.33, 1.38, 7.05], [7.48, 2.85, 7.41], [5.33, 8.55, 7.72], [7.37, 0.26, 8.11], [5.33, 5.84, 8.32], [7.47, 7.37, 8.75], [5.33, 3.32, 8.85], [7.47, 4.72, 9.4], [3.34, 2.21, 9.98], [7.32, 2.21, 9.98], [5.33, 7.51, 10.17], [7.62, 8.69, 12.09], [5.33, 4.97, 11.08], [7.5, 6.3, 11.36], [5.33, 2.64, 11.44], [5.33, 7.25, 12.58], [7.45, 1.61, 12.64], [5.33, 0.14, 13.11], [7.42, 4.25, 13.08], [5.33, 2.76, 13.85], [7.45, 6.84, 14.02], [5.33, 5.36, 14.33], [7.46, 9.51, 14.57], [5.33, 8.03, 15.06], [7.48, 2.39, 15.23], [5.33, 0.89, 15.64], [7.46, 4.97, 15.83], [5.33, 3.5, 16.34], [7.46, 7.64, 16.56], [5.33, 6.12, 16.91], [7.46, 0.52, 17.15], [5.33, 8.78, 17.64], [7.46, 3.14, 17.84], [5.33, 1.64, 18.22], [7.46, 5.76, 18.41], [5.33, 4.28, 18.93], [7.46, 8.4, 19.15], [5.33, 6.9, 19.49], [7.46, 1.25, 19.7], [5.33, 9.54, 20.26], [7.46, 3.9, 20.43], [5.33, 2.39, 20.78], [7.46, 6.49, 20.97], [5.33, 5.06, 21.52], [7.46, 9.18, 21.79], [5.33, 0.45, 9.83]], "top_of_the_easiest_route_A": [[3.2, 2.25, 0.56], [1.07, 8.08, 0.67], [3.2, 9.56, 0.87], [1.07, 5.43, 0.98], [3.2, 6.9, 1.82], [1.07, 2.8, 1.96], [1.07, 7.67, 22.03], [3.2, 2.03, 22.17], [1.07, 0.56, 23.01], [3.2, 4.69, 23.12], [1.07, 3.2, 23.32], [3.2, 7.13, 23.43], [7.46, 2.25, 0.56], [5.33, 8.08, 0.67], [7.46, 9.56, 0.87], [5.33, 5.43, 0.98], [7.46, 6.9, 1.82], [5.33, 2.8, 1.96], [5.33, 7.67, 22.03], [7.46, 2.03, 22.17], [5.33, 0.56, 23.01], [7.46, 4.69, 23.12], [5.33, 3.2, 23.32], [7.46, 7.13, 23.43], [3.19, 4.32, 2.2], [1.06, 0.19, 2.46], [3.19, 1.64, 3.02], [1.06, 7.29, 3.22], [3.19, 8.8, 3.56], [1.06, 4.69, 3.72], [3.18, 6.16, 4.3], [1.04, 2.05, 4.51], [3.18, 3.56, 4.82], [1.05, 9.19, 5.05], [3.17, 0.94, 5.53], [1.04, 6.56, 5.78], [3.18, 8.06, 6.16], [1.05, 3.95, 6.34], [3.16, 5.44, 6.88], [1.04, 1.31, 7.09], [3.16, 2.81, 7.41], [1.05, 8.45, 7.63], [3.3, 0.23, 8.03], [1.03, 5.81, 8.38], [3.14, 7.31, 8.72], [1.01, 3.21, 8.92], [3.15, 4.66, 9.43], [3.17, 2.05, 9.98], [1.03, 7.73, 10.22], [3.23, 8.86, 11.8], [1.04, 4.94, 11.05], [3.18, 6.35, 11.33], [1.1, 2.56, 11.41], [1.16, 7.22, 12.61], [3.21, 1.65, 12.7], [1.09, 0.18, 12.98], [3.24, 4.29, 13.07], [1.09, 2.83, 13.83], [3.24, 6.91, 14.0], [1.1, 5.38, 14.35], [3.25, 9.55, 14.51], [1.12, 8.08, 15.05], [3.22, 2.42, 15.28], [1.08, 0.94, 15.63], [3.23, 5.03, 15.82], [1.1, 3.55, 16.36], [3.23, 7.68, 16.55], [1.09, 6.16, 16.9], [3.22, 0.55, 17.17], [1.09, 8.81, 17.64], [3.22, 3.17, 17.85], [1.08, 1.67, 18.22], [3.22, 5.8, 18.4], [1.08, 4.31, 18.94], [3.21, 8.42, 19.15], [1.08, 6.92, 19.49], [3.21, 1.27, 19.71], [1.08, 9.56, 20.27], [3.21, 3.92, 20.44], [1.07, 2.41, 20.78], [3.21, 6.5, 20.97], [1.07, 5.07, 21.53], [3.2, 9.19, 21.79], [7.45, 4.31, 2.2], [5.32, 0.2, 2.46], [7.45, 1.64, 3.02], [5.32, 7.29, 3.22], [7.45, 8.8, 3.55], [5.32, 4.69, 3.72], [7.44, 6.16, 4.29], [5.32, 2.06, 4.49], [7.45, 3.56, 4.84], [5.32, 9.19, 5.06], [7.44, 0.92, 5.58], [5.31, 6.57, 5.8], [7.43, 8.06, 6.15], [5.3, 3.95, 6.33], [7.43, 5.42, 6.85], [5.33, 1.35, 7.04], [7.43, 2.82, 7.43], [5.28, 8.5, 7.69], [7.37, 0.21, 8.13], [5.3, 5.79, 8.34], [7.44, 7.3, 8.71], [5.27, 3.23, 8.9], [7.42, 4.68, 9.41], [5.32, 0.46, 9.79], [7.34, 2.18, 10.06], [5.19, 7.54, 10.16], [7.77, 8.76, 12.32], [5.33, 4.96, 11.1], [7.46, 6.41, 11.34], [5.25, 2.58, 11.42], [5.34, 7.33, 12.57], [7.51, 1.71, 12.66], [5.46, 0.24, 13.08], [7.49, 4.32, 13.08], [5.37, 2.82, 13.84], [7.48, 6.87, 14.01], [5.35, 5.41, 14.31], [7.47, 9.6, 14.63], [5.37, 8.08, 15.06], [7.49, 2.44, 15.26], [5.37, 0.94, 15.64], [7.48, 5.02, 15.84], [5.35, 3.56, 16.35], [7.49, 7.68, 16.56], [5.36, 6.17, 16.9], [7.49, 0.54, 17.14], [5.35, 8.81, 17.64], [7.48, 3.17, 17.84], [5.35, 1.67, 18.23], [7.48, 5.79, 18.41], [5.35, 4.31, 18.94], [7.48, 8.42, 19.16], [5.34, 6.92, 19.49], [7.48, 1.27, 19.7], [5.34, 9.56, 20.26], [7.47, 3.92, 20.43], [5.34, 2.41, 20.78], [7.47, 6.5, 20.97], [5.34, 5.07, 21.52], [7.47, 9.19, 21.79], [0.55, 0.42, 9.94], [2.68, -0.46, 10.3]]}, "notes_on_the_results": {"doubts": ["For Mo as an interstitial, or on a site beside an interstitial Ru atom, at the boundary: its highest hop along [5-720] moves 5 atoms at once, by 8.4 Å in all, in a cell only 8.5 Å wide, so its barrier may depend on that width."]}, "run_times": ["search for forms and paths on the learned potential PET-MAD, 34 runs (95 to 145 atoms): 1 to 3,788 s each on 8 vCPUs (AMD EPYC, AMD EPYC 9755, Intel Xeon).", "search for forms and paths on the learned potential PET-MAD, 3 runs (143 to 145 atoms): 94 to 2,324 s each on 16 vCPUs (AMD EPYC 9755, Intel Xeon).", "force constants on the learned potential PET-MAD, from which DFT's optimiser starts, 31 runs (143 to 145 atoms): 38 to 223 s each on 8 vCPUs (AMD EPYC, AMD EPYC 9755, Intel Xeon).", "r²SCAN relaxations of forms, paths and saddles in the DFT code, 40 runs (143 to 145 atoms): 12 to 312 s each on one H100.", "r²SCAN single point, with a search for lower electronic states, in the DFT code, 29 runs (143 to 145 atoms): 50 to 80 s each on one H100.", "PBEsol stresses of the perfect crystal, for its lattice, in the DFT code (2 atoms): 13 s on 16 vCPUs (AMD EPYC).", "PBEsol single point, with a search for lower electronic states, in the DFT code, 10 runs (143 to 145 atoms): 22 to 28 s each on one H100.", "RPBE stresses of the perfect crystal, for its lattice, in the DFT code (2 atoms): 13 s on 16 vCPUs (AMD EPYC).", "RPBE single point, with a search for lower electronic states, in the DFT code, 10 runs (143 to 145 atoms): 24 to 31 s each on one H100.", "r²SCAN single point, with a search for lower electronic states, in the DFT code (144 atoms): 60 s on one H200.", "PBEsol single point, with a search for lower electronic states, in the DFT code (144 atoms): 22 s on one H200.", "RPBE single point, with a search for lower electronic states, in the DFT code (144 atoms): 25 s on one H200.", "r²SCAN relaxations of forms, paths and saddles in the DFT code, 18 runs (95 to 96 atoms): 211 to 2,832 s each on 8 vCPUs (AMD EPYC, Intel Xeon).", "r²SCAN single point, with a search for lower electronic states, in the DFT code, 11 runs (95 to 96 atoms): 617 to 3,116 s each on 8 vCPUs (AMD EPYC, Intel Xeon).", "PBEsol single point, with a search for lower electronic states, in the DFT code, 5 runs (95 to 96 atoms): 238 to 910 s each on 8 vCPUs (AMD EPYC, Intel Xeon).", "RPBE single point, with a search for lower electronic states, in the DFT code, 5 runs (95 to 96 atoms): 251 to 1,050 s each on 8 vCPUs (AMD EPYC, Intel Xeon)."]}